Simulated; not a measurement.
{"property": "how strain changes a point defect's energies", "host": "β-Si3N4", "formula": "Si3N4", "defect": "Ge on a site of Si paired with O on a site of N", "symbol": "Ge_Si–O_N", "method": "Plane-wave PAW DFT, in a supercell of 168 sites with one k-point away from Γ, Gaussian smearing of 0.01 eV and no symmetry, at 0 K and without vibrations, dispersion or spin–orbit coupling. Each charge starts from its own lowest site, structure and spin, which a search of many sites, rebonded shapes and random moves had found in r²SCAN and HSE06, without strain and with an older build. HSE06 relaxed the atoms to 0.005 eV/Å without strain, and to 0.01 at each strain of the series. DD-r²SCAN and r²SCAN each moved the atoms again, without strain. Each method has its own lattice and elastic constants, and its cutoff's middle is 510 eV in HSE06, 570 eV in DD-r²SCAN and 570 eV in r²SCAN. DD-r²SCAN is a dielectric-dependent global hybrid on r²SCAN, whose 24.8% of exact exchange is the inverse of r²SCAN's optical permittivity. Each relaxed cell was searched for lower electronic states. A strained one starts from the unstrained structure and magnetic order, so another form may come lower under strain. Dipoles come from the stress less the perfect supercell's, averaged over the defect's own symmetry. Charged formation energies have Kumagai and Oba's correction, with r²SCAN's static permittivity and its slope in the strain. Their dipoles take the band edge's own slope, in place of the program's estimated offset.", "known_error": "Against measurements, and as a share of their mean size, HSE06 missed the volumes of 12 dopants in Si, Ge, GaAs and diamond by 20% on average, the pressure shifts of 16 levels in Si, Ge, GaAs and InP by 19%, and the traceless dipoles of 6 defects in Si and diamond by 26%, with every clear sign right. Most of those levels' shifts are largely the band's own. No other host was checked, and so no oxide or nitride.", "definitions": "Strain and stress are positive in tension. The conventional cell's a lies along x and its b in the plane of x and y, and tensors are listed as xx, yy, zz, yz, xz and xy. The elastic dipole is minus the formation energy's slope in the strain, with the atoms' chemical potentials fixed. The relaxation volume is that energy's slope in the pressure, where 1 Å³ is 6.24 meV/GPa. It's the crystal's change of volume at a fixed number of sites. An atom's listed neighbours are only its nearest, and may leave out bonds that are over about a tenth longer. A charged defect's values depend on where its electrons go, and have the Fermi level tied to the valence band's top unless they name the conduction band. Where a strain splits either edge, dipoles and slopes take its mean, while the series takes the highest valence state and the lowest conduction one. Under biaxial strain the crystal is a film on the named plane with a free face, and under uniaxial stress a bar along the named direction with free sides, both by linear elasticity. Slopes are for the printed orientation under each equivalent plane or direction. The series takes at each sign the one that lowers the energy most, as if the defect could turn. Each charge is oriented and turned by itself, so the difference of two charges' printed slopes needn't be a level's. The values hold only for the printed form and its copies under the host's symmetry. Any form on an unlike site or along an unlike bond wasn't strained, though it can lie close in energy and have slopes of the other sign.", "notes": ["By the search it can also take the charge -3, at which it wasn't strained."], "host_crystal": {"space_group": "P6_3/m", "a_b_c_Å": {"HSE06": [7.598, 7.598, 2.903], "DD-r²SCAN": [7.566, 7.566, 2.892], "r²SCAN": [7.605, 7.605, 2.906]}, "volume_per_atom_Å3": {"HSE06": 10.36, "DD-r²SCAN": 10.24, "r²SCAN": 10.4}, "bulk_modulus_GPa": {"HSE06": 257, "DD-r²SCAN": 269, "r²SCAN": 254}, "elastic_constants_in_HSE06_GPa": {"C11": 439, "C12": 199, "C13": 116, "C33": 571, "C44": 109, "C66": 120}, "band_gap_eV": {"HSE06": 5.78, "DD-r²SCAN": 7.01, "r²SCAN": 4.99}, "gap_under_pressure_meV_per_GPa": {"HSE06": 13.8, "DD-r²SCAN": 14.1, "r²SCAN": 14.4}, "dipole_to_add_per_unit_charge_for_the_conduction_band_in_HSE06_eV": [-4.3, -4.3, 21.1, 0.0, 0.0, 0.0]}, "states": [{"charge": 1, "net_spin_μB": 0, "structure_in_HSE06": {"point_group_within_0.1_Å": "m", "in_words": "One Ge has 3 N at 1.78 to 1.79 Å and 1 O at 1.93 Å, and lies on a site of Si, which in the perfect crystal has 4 neighbours at a mean 1.73 Å. One O has 2 Si at 1.76 Å and 1 Ge at 1.93 Å, and lies on a site of N, which in the perfect crystal has 3 neighbours at a mean 1.73 Å.", "nearest_atoms_Å": ["Ge -0.76 0.59 0.00", "O 0.76 -0.59 0.00", "Si 2.36 0.15 0.00", "Si 0.49 -2.33 0.00", "N -0.70 1.50 -1.53", "N -2.12 -0.58 0.00", "N -0.70 1.50 1.53"]}, "Bader_charges_and_volumes_in_HSE06": "Ge +2.29 e and 8.0 Å³; O -1.61 e and 12.1 Å³; the perfect host's N -2.39 e and 15.7 Å³; the perfect host's Si +3.19 e and 3.2 Å³", "elastic_dipole_eV": {"HSE06": [3.8, 5.1, 5.2, 0.0, 0.0, 0.3], "DD-r²SCAN": [3.6, 5.0, 5.0, 0.0, 0.0, 0.2], "r²SCAN": [3.7, 5.2, 5.1, 0.0, 0.0, 0.2]}, "relaxation_volume_Å3": {"HSE06": 2.9, "DD-r²SCAN": 2.7, "r²SCAN": 2.9}, "relaxation_volume_with_the_Fermi_level_at_the_conduction_band_Å3": {"HSE06": 5.1, "DD-r²SCAN": 4.9, "r²SCAN": 5.2}, "slopes_of_the_formation_energy": {"meV_per_%_of_biaxial_strain": {"(0 0 1)": {"HSE06": -68, "DD-r²SCAN": -65, "r²SCAN": -69}}, "meV_per_%_of_strain_under_uniaxial_stress": {"[1 0 0]": {"HSE06": -10, "DD-r²SCAN": -9, "r²SCAN": -10}, "[1 1 0]": {"HSE06": -27, "DD-r²SCAN": -27, "r²SCAN": -28}, "[0 1 0]": {"HSE06": -21, "DD-r²SCAN": -21, "r²SCAN": -22}}}}, {"charge": -1, "net_spin_μB": 0, "structure_in_HSE06": {"point_group_within_0.1_Å": "m", "in_words": "One Ge lies between the sites, with 3 N at 1.94 to 2.00 Å. One O has 2 Si at 1.63 Å, and lies 0.21 Å from a site of N, which in the perfect crystal has 3 neighbours at a mean 1.73 Å. A site of Si, which in the perfect crystal has 4 neighbours at a mean 1.73 Å, is empty, with 3 N at 1.82 to 1.86 Å and 1 O at 1.94 Å from its middle.", "nearest_atoms_Å": ["Ge 1.49 -0.88 0.00", "O -1.52 1.03 0.00", "Si -1.15 2.62 0.00", "Si -2.94 0.24 0.00", "N 0.18 -1.19 -1.48", "N 0.18 -1.19 1.49", "N 1.45 1.06 0.00"]}, "Bader_charges_and_volumes_in_HSE06": "Ge +1.16 e and 15.6 Å³; O -1.68 e and 13.7 Å³", "elastic_dipole_eV": {"HSE06": [2.6, 15.8, 1.3, 0.0, 0.0, 2.5], "DD-r²SCAN": [2.5, 16.3, 0.6, 0.0, 0.0, 2.8], "r²SCAN": [2.6, 16.1, 0.8, 0.0, 0.0, 2.6]}, "relaxation_volume_Å3": {"HSE06": 4.2, "DD-r²SCAN": 4.0, "r²SCAN": 4.2}, "relaxation_volume_with_the_Fermi_level_at_the_conduction_band_Å3": {"HSE06": 2.0, "DD-r²SCAN": 1.7, "r²SCAN": 1.9}, "slopes_of_the_formation_energy": {"meV_per_%_of_biaxial_strain": {"(0 0 1)": {"HSE06": -179, "DD-r²SCAN": -186, "r²SCAN": -184}}, "meV_per_%_of_strain_under_uniaxial_stress": {"[1 0 0]": {"HSE06": 42, "DD-r²SCAN": 45, "r²SCAN": 43}, "[1 1 0]": {"HSE06": -129, "DD-r²SCAN": -137, "r²SCAN": -133}, "[0 1 0]": {"HSE06": -67, "DD-r²SCAN": -68, "r²SCAN": -69}}}}], "levels": [{"transition": "(+1/-1)", "above_the_valence_band_eV": {"HSE06": 2.98, "DD-r²SCAN": 3.58, "r²SCAN": 2.28}, "growth_of_its_distance_from_the_valence_band_meV_per_GPa": {"HSE06": 4, "DD-r²SCAN": 4, "r²SCAN": 4}, "growth_of_its_distance_from_the_conduction_band_meV_per_GPa": {"HSE06": 10, "DD-r²SCAN": 10, "r²SCAN": 10}}], "agreement_of_the_methods": "Each of the defect's volumes and slopes has 3 methods. Of the 14 that aren't close to zero, they agree on every sign, and their range is a median 6% of the largest size. They agree on the order of the charges' volumes.", "series_in_HSE06": {"hydrostatic_pressure": {"volume_change_%": [-1.5, 0.0, 1.5], "pressure_GPa": [3.96, 0.0, -3.74], "band_gap_eV": [5.837, 5.784, 5.731], "charge_+1": {"change_in_formation_energy_meV": [70, 0, -70], "the_same_at_the_conduction_band_meV": [123, 0, -123], "mean_distance_from_Ge_to_its_3_nearest_N_Å": [1.778, 1.786, 1.793], "mean_distance_from_O_to_its_2_nearest_Si_Å": [1.752, 1.762, 1.772]}, "charge_-1": {"change_in_formation_energy_meV": [93, 0, -108], "mean_distance_from_Ge_to_its_3_nearest_N_Å": [1.974, 1.983, 1.993], "mean_distance_from_O_to_its_2_nearest_Si_Å": [1.626, 1.631, 1.635]}, "(+1/-1)_above_the_valence_band_eV": [2.99, 2.978, 2.959]}, "biaxial_strain_on_(0 0 1)": {"strain_%": [-2.0, -1.0, 0.0, 1.0, 2.0], "stress_GPa": [-12.24, -6.02, 0.0, 5.8, 11.34], "volume_change_per_unit_strain": 1.59, "band_gap_eV": [5.433, 5.61, 5.784, 5.918, 5.763], "rise_of_the_valence_top_beyond_its_mean_slope_meV": [2, 1, 0, 1, 4], "charge_+1": {"change_in_formation_energy_meV": [125, 66, 0, -71, -146], "the_same_at_the_conduction_band_meV": [-226, -108, 0, 63, -167], "mean_distance_from_Ge_to_its_3_nearest_N_Å": [1.774, 1.78, 1.786, 1.792, 1.798], "mean_distance_from_O_to_its_2_nearest_Si_Å": [1.734, 1.747, 1.762, 1.777, 1.791]}, "charge_-1": {"change_in_formation_energy_meV": [288, 161, 0, -194, -420], "mean_distance_from_Ge_to_its_3_nearest_N_Å": [1.968, 1.975, 1.983, 1.991, 1.999], "mean_distance_from_O_to_its_2_nearest_Si_Å": [1.617, 1.624, 1.631, 1.637, 1.644]}, "(+1/-1)_above_the_valence_band_eV": [3.06, 3.026, 2.978, 2.917, 2.842]}, "uniaxial_stress_along_[1 0 0]_unless_another_is_named": {"strain_%": [-1.0, 0.0, 1.0], "stress_GPa": [-3.38, 0.0, 3.43], "volume_change_per_unit_strain": 0.46, "band_gap_eV": [5.732, 5.784, 5.831], "charge_+1": {"direction": ["[1 0 0]", null, "[1 1 0]"], "change_in_formation_energy_meV": [10, 0, -27], "the_same_at_the_conduction_band_meV": [-41, 0, 20], "mean_distance_from_Ge_to_its_3_nearest_N_Å": [1.785, 1.786, 1.789], "mean_distance_from_O_to_its_2_nearest_Si_Å": [1.758, 1.762, 1.769]}, "charge_-1": {"direction": ["[1 0 0]", null, "[1 1 0]"], "change_in_formation_energy_meV": [-48, 0, -126], "mean_distance_from_Ge_to_its_3_nearest_N_Å": [1.984, 1.983, 1.989], "mean_distance_from_O_to_its_2_nearest_Si_Å": [1.629, 1.631, 1.635]}, "(+1/-1)_above_the_valence_band_eV": [2.949, 2.978, 2.929]}}, "run_times": ["HSE06 relaxation and search for lower states of the perfect supercell, in the DFT code (168 atoms): 25 s on one H200.", "HSE06 relaxation and search for lower states, in the DFT code, 2 runs (168 atoms): 28 to 38 s each on one H100.", "HSE06 relaxations and searches for lower states under strain of the perfect supercell, in the DFT code, 3 runs (168 atoms): 36 to 72 s each on one H200.", "HSE06 relaxations and searches for lower states under strain of the perfect supercell, in the DFT code (168 atoms): 38 s on one H100.", "HSE06 relaxations and searches for lower states under strain, in the DFT code, 2 runs (168 atoms): 150 to 151 s each on one H100.", "DD-r²SCAN relaxation and search for lower states of the perfect supercell, in the DFT code (168 atoms): 33 s on one H100.", "DD-r²SCAN relaxation and search for lower states, in the DFT code, 2 runs (168 atoms): 33 to 40 s each on one H100.", "r²SCAN relaxation and search for lower states of the perfect supercell, in the DFT code (168 atoms): 95 s on 8 vCPUs (AMD EPYC).", "r²SCAN relaxation and search for lower states, in the DFT code, 2 runs (168 atoms): 88 to 192 s each on 8 vCPUs (AMD EPYC, Intel Xeon)."]}